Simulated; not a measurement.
{"material": "P6₃/mmc TaS₂(0001) on Fm-3m SrTe(100)", "family": "metals on semiconductors and insulators", "design": {"substrate": "SrTe", "film": "TaS2", "fit": 1}, "method": "One abrupt interface between two stoichiometric slabs in vacuum, at 0 K, with the film strained to the substrate. Indices are on the axes of each space group's standard setting. Each crystal was relaxed beforehand in r²SCAN+rVV10 in VASP. The learned potential PET-MAD ranked its faces and endings, and with D3 chose the arrangement, and but for magnetic metals and some other magnets set the film's thinning and inner displacements and each slab's far face, which DFT holds as they are. r²SCAN+rVV10 in our DFT code (PAW, 480 eV, dipole correction) relaxed up to 6 Å on each side of the interface, and the same atoms of each slab alone, for up to three pairs of endings. The values are those of the pair with the highest work of separation less the cost of its two cuts, which is the potential's less what the bare slabs gain in DFT. Band edges are those of the unstrained bulk crystals in HSE06, plus any spin–orbit shift from r²SCAN in VASP, lined up by the atoms' potentials in each slab's middle, and followed to the interface along any field there.", "check_against_measurements": {"summary": "The barriers were compared with published measurements on 249 pairs, whatever face was measured and with a pair's two barriers related by its measured gap, and were 0.45 eV off for electrons and 0.53 for holes (root mean square), with the largest misses on wide gaps. Their differences between two substrates under one metal beat predicting none, though for electrons only narrowly without the gaps of over 5 eV, but those between two metals on one substrate didn't: they were 0.44 eV off against 0.38, though 70% of those measured at 0.2 eV or more had the right sign. The works were compared with those of 62 pairs, mostly from liquid drops on ceramics or glass and then raised by 28% (the median by which the solid metals' calculated surface energies exceed their liquids' measured surface tensions), and were 0.76 J/m² too high on average, most of all on nitrides, SiC and diamond, and their differences were worse than predicting none (1.04 against 0.54 J/m²). The dipole is unchecked. Where two metals' barriers were calculated to differ by 0.65 eV or more, the measured difference was typically a third of that, so a ranking of metals is the calculation's, and may not hold in real contacts. The 25 electron barriers that were calculated at 0.6 eV or less, with 1.5 eV or more for holes, were 0.5 eV too low on average. About a fifth of the library was added after this comparison: most of its magnets, ordered alloys and semimetals, every crystal of over 24 atoms, and those with Pr, Nd or a noble gas. Eleven electron barriers with those metals, seven of them Cr's, were then 0.77 eV off, or 0.43 without Cr on BN, which was 2.2 eV too low. Three more were stopped unfinished.", "properties": {"electron barrier": {"bar": "missed, with an error in a change of substrate of 0.63 eV, against a bar of 0.40 and 1.31 for predicting no change", "least_change_taken_as_resolved": "0.65 eV"}, "hole barrier": {"bar": "missed, with an error in a change of substrate of 0.80 eV, against a bar of 0.40 and 1.71 for predicting no change", "least_change_taken_as_resolved": "0.8 eV"}}, "failed": {"a barrier's change between two metals on one substrate": "an error of 0.44 eV, against a bar of 0.40 and 0.38 for predicting no change", "work of separation": "an error in a change of 1.04 J/m², against a bar of 0.45 and 0.54 for predicting no change"}}, "known_limit": "Against measurements of liquid metals on crystals with a gap, this method's works of separation did worse than predicting no change. They are those of ideal, clean faces, and can be many times the measured ones, above all on diamond, SiC and nitrides. Our DFT code often warns that a k-mesh, which is shifted off Γ, lacks the crystal's symmetry. For 107 bulk crystals with that warning, the HSE06 gaps were within 0.1 eV of VASP's. Its effect on the slabs is untested.", "warnings": ["Nothing tests whether the two crystals would react, or whether this interface could be grown. Other faces, endings or oxygen contents can give very different values."], "caution": "Some of these results are doubtful; see the notes after them.", "substrate": {"formula": "SrTe", "space_group": "Fm-3m", "lattice_lengths_A": [6.679, 6.679, 6.679], "face": "(100)", "cells_in_the_ending": 1, "outer_planes_before_relaxing": "SrTe, SrTe at 3.3 Å", "hse06_gap_eV": 2.2, "r2scan_rvv10_gap_without_spin_orbit_coupling_eV": 2.1, "spin_orbit_coupling_included": true, "bare_ionisation_energy_eV": 4.61, "bare_electron_affinity_eV": 2.42}, "film": {"formula": "TaS2", "space_group": "P6_3/mmc", "lattice_lengths_A": [3.322, 3.322, 12.152], "face": "(0001)", "cells_in_the_ending": 1, "outer_planes_before_relaxing": "S, Ta at 1.6 Å", "note": "The lattice lengths are the unstrained crystal's, and the bare levels the strained film's.", "bare_work_function_eV": 6.08}, "fit": "12 cells of TaS₂(0001) on 5 of SrTe(100), with [11-20] along [001], in 111.5 Å² and 132 atoms; the film is strained by +0.5% and −3.3% in the plane and +1.2% along its normal", "values": {"electron_barrier_eV": 2.17, "hole_barrier_eV": 0.03, "work_of_separation_J_per_m2": 0.48, "shortest_distance_across_A": 3.14, "interface_dipole_eV": 1.5}, "standard_errors": {"electron_barrier_eV": 0.2, "hole_barrier_eV": 0.2, "interface_dipole_eV": 0.2}, "definitions": {"electron_barrier_eV": "The substrate's conduction edge less the Fermi level.", "hole_barrier_eV": "The Fermi level less the substrate's valence edge.", "work_of_separation_J_per_m2": "The energy to part the interface into two relaxed slabs, with the film still strained.", "shortest_distance_across_A": "The shortest distance between an atom of the substrate and one of the film.", "interface_dipole_eV": "How far joining raises the film's levels against the substrate's, from where a common vacuum level puts them.", "standard_errors": "Rough allowances for tied endings, a field in a slab, charge in r²SCAN's bands or a semimetal's gap on the k-mesh. They aren't statistical, and leave out the method's own error."}, "search": ["the learned potential PET-MAD, with D3's dispersion, relaxed 32 placings, and has a work of separation of 0.69 J/m² for this one", "SrTe ends, before relaxing and in one cell of its face, in SrTe, SrTe at 3.3 Å", "TaS₂ ends, before relaxing and in one cell of its face, in S, Ta at 1.6 Å"], "other_endings": [], "bonding": "shortest distance across 3.14 Å (S–Sr, the film's atom first); contacts within 1.17 times their covalent radii and 0.7 Å of both atoms' shortest: S–Sr 7.2 per nm² at 3.14–3.37 Å", "structure": {"cell_A": [[4.723, 4.723, 0.0], [-14.169, 9.446, 0.0], [0.0, 0.0, 43.2]], "symbols": "Sr Te Sr Te Sr Te Sr Te Sr Te Sr Te Sr Te Sr Te Sr Te Sr Te Sr Te Sr Te Sr Te Sr Te Sr Te Sr Te Sr Te Sr Te Sr Te Sr Te Sr Te Sr Te Sr Te Sr Te Sr Te Sr Te Sr Te Sr Te Sr Te Sr Te S Ta S S Ta S S Ta S S Ta S S Ta S S Ta S S Ta S S Ta S S Ta S S Ta S S Ta S S Ta S S Ta S S Ta S S Ta S S Ta S S Ta S S Ta S S Ta S S Ta S S Ta S S Ta S S Ta S S Ta S", "substrate_atoms": 60, "positions_from_the_learned_potential_A": [[-7.08, 11.81, 7.2], [-9.44, 9.45, 7.07], [-9.44, 9.45, 10.41], [-7.08, 11.81, 10.45], [-7.08, 11.81, 13.76], [-9.45, 9.45, 13.76], [-9.45, 9.45, 17.1], [-7.08, 11.81, 17.1], [-7.07, 11.79, 20.46], [-9.46, 9.45, 20.41], [-9.46, 9.46, 24.0], [-7.09, 11.81, 23.67], [-2.36, 7.09, 7.2], [-4.72, 4.73, 7.07], [-4.72, 4.73, 10.41], [-2.36, 7.09, 10.45], [-2.36, 7.08, 13.76], [-4.72, 4.72, 13.76], [-4.72, 4.72, 17.1], [-2.36, 7.08, 17.1], [-2.37, 7.09, 20.45], [-4.73, 4.72, 20.39], [-4.73, 4.73, 23.81], [-2.38, 7.1, 23.68], [-7.08, 7.09, 7.2], [-4.72, 9.45, 7.07], [-4.72, 9.45, 10.41], [-7.08, 7.09, 10.45], [-7.08, 7.08, 13.76], [-4.72, 9.45, 13.76], [-4.72, 9.45, 17.1], [-7.08, 7.08, 17.1], [-7.1, 7.09, 20.47], [-4.72, 9.44, 20.4], [-4.72, 9.45, 24.2], [-7.09, 7.1, 23.68], [-11.8, 11.81, 7.2], [-14.16, 9.45, 7.07], [-14.16, 9.45, 10.41], [2.36, 2.37, 10.45], [2.36, 2.36, 13.76], [-14.17, 9.45, 13.76], [0.0, 0.0, 17.1], [2.36, 2.36, 17.1], [2.36, 2.36, 20.46], [-9.45, 14.16, 20.39], [-9.42, 14.14, 23.88], [-11.81, 11.8, 23.67], [-2.36, 2.36, 7.2], [0.0, 4.73, 7.07], [0.01, 4.73, 10.41], [-2.36, 2.37, 10.45], [-2.36, 2.36, 13.76], [0.0, 4.72, 13.76], [0.0, 4.72, 17.1], [-2.36, 2.36, 17.1], [-2.36, 2.35, 20.47], [-0.01, 4.73, 20.42], [-0.0, 4.73, 24.06], [-2.36, 2.35, 23.69], [-10.55, 12.94, 36.13], [2.3, 4.82, 34.56], [-10.55, 12.94, 32.99], [-0.51, 0.54, 30.03], [2.36, 4.75, 28.51], [-0.55, 0.58, 26.9], [-12.91, 10.58, 36.13], [-0.06, 2.45, 34.56], [-12.91, 10.58, 32.99], [1.84, 2.91, 30.07], [0.0, 2.4, 28.51], [1.81, 2.95, 26.96], [-7.4, 12.15, 36.13], [-8.72, 13.48, 34.56], [-7.4, 12.16, 32.99], [-11.56, 9.22, 30.0], [-8.65, 13.4, 28.44], [-11.55, 9.24, 26.86], [-6.61, 9.0, 36.13], [-7.93, 10.33, 34.56], [-6.61, 9.01, 32.99], [-6.06, 10.81, 30.02], [-7.87, 10.27, 28.44], [-6.02, 10.78, 26.9], [-9.76, 9.79, 36.13], [-11.08, 11.11, 34.56], [-9.76, 9.79, 32.99], [-9.19, 11.59, 30.01], [-11.02, 11.05, 28.47], [-9.21, 11.58, 26.86], [-8.98, 6.64, 36.13], [-10.3, 7.96, 34.56], [-8.97, 6.65, 32.99], [-8.42, 8.45, 30.0], [-10.24, 7.9, 28.44], [-8.41, 8.44, 26.87], [-3.47, 8.22, 36.13], [-4.79, 9.54, 34.56], [-3.46, 8.22, 32.99], [-7.63, 5.31, 30.05], [-4.72, 9.47, 28.49], [-7.61, 5.27, 26.91], [-5.83, 5.86, 36.13], [-7.15, 7.18, 34.56], [-5.82, 5.86, 32.99], [-5.28, 7.66, 30.05], [-7.09, 7.12, 28.46], [-5.23, 7.65, 26.91], [-0.32, 7.43, 36.13], [-1.64, 8.75, 34.56], [-0.31, 7.43, 32.99], [-4.47, 4.5, 30.06], [-1.59, 8.69, 28.52], [-4.47, 4.5, 26.93], [0.47, 4.28, 36.13], [-0.85, 5.6, 34.56], [0.47, 4.28, 32.99], [1.06, 6.08, 30.09], [-0.79, 5.54, 28.57], [1.01, 6.07, 26.96], [-2.68, 5.07, 36.13], [-4.0, 6.39, 34.56], [-2.68, 5.07, 32.99], [-2.12, 6.87, 30.12], [-3.93, 6.34, 28.52], [-2.09, 6.85, 27.02], [-1.89, 1.92, 36.13], [-3.21, 3.24, 34.56], [-1.89, 1.92, 32.99], [-1.32, 3.69, 30.09], [-3.14, 3.17, 28.5], [-1.31, 3.74, 26.96]], "relaxed_positions_A": [[-7.08, 11.81, 7.2], [-9.44, 9.45, 7.07], [-9.44, 9.45, 10.41], [-7.08, 11.81, 10.45], [-7.08, 11.81, 13.76], [-9.45, 9.45, 13.76], [-9.45, 9.45, 17.1], [-7.08, 11.81, 17.1], [-7.07, 11.79, 20.43], [-9.46, 9.46, 20.47], [-9.45, 9.45, 24.01], [-7.09, 11.81, 23.67], [-2.36, 7.09, 7.2], [-4.72, 4.73, 7.07], [-4.72, 4.73, 10.41], [-2.36, 7.09, 10.45], [-2.36, 7.08, 13.76], [-4.72, 4.72, 13.76], [-4.72, 4.72, 17.1], [-2.36, 7.08, 17.1], [-2.37, 7.09, 20.42], [-4.72, 4.72, 20.42], [-4.74, 4.73, 23.78], [-2.38, 7.1, 23.71], [-7.08, 7.09, 7.2], [-4.72, 9.45, 7.07], [-4.72, 9.45, 10.41], [-7.08, 7.09, 10.45], [-7.08, 7.08, 13.76], [-4.72, 9.45, 13.76], [-4.72, 9.45, 17.1], [-7.08, 7.08, 17.1], [-7.1, 7.1, 20.43], [-4.72, 9.44, 20.48], [-4.74, 9.46, 24.13], [-7.09, 7.09, 23.66], [-11.8, 11.81, 7.2], [-14.16, 9.45, 7.07], [-14.16, 9.45, 10.41], [2.36, 2.37, 10.45], [2.36, 2.36, 13.76], [-14.17, 9.45, 13.76], [0.0, 0.0, 17.1], [2.36, 2.36, 17.1], [2.35, 2.37, 20.41], [-9.44, 14.16, 20.44], [-9.44, 14.16, 23.85], [-11.81, 11.81, 23.68], [-2.36, 2.36, 7.2], [0.0, 4.73, 7.07], [0.01, 4.73, 10.41], [-2.36, 2.37, 10.45], [-2.36, 2.36, 13.76], [0.0, 4.72, 13.76], [0.0, 4.72, 17.1], [-2.36, 2.36, 17.1], [-2.36, 2.35, 20.43], [-0.01, 4.73, 20.47], [-0.01, 4.73, 24.0], [-2.36, 2.36, 23.68], [-10.58, 12.92, 36.14], [2.27, 4.8, 34.56], [-10.58, 12.92, 33.0], [-0.52, 0.54, 30.01], [2.35, 4.74, 28.48], [-0.54, 0.57, 26.88], [-12.94, 10.56, 36.14], [-0.09, 2.44, 34.56], [-12.94, 10.56, 33.0], [1.83, 2.91, 30.05], [0.01, 2.4, 28.48], [1.82, 2.93, 26.92], [-7.43, 12.13, 36.14], [-8.75, 13.46, 34.56], [-7.43, 12.14, 33.0], [-11.56, 9.22, 30.01], [-8.64, 13.39, 28.44], [-11.54, 9.23, 26.85], [-6.64, 8.99, 36.14], [-7.96, 10.31, 34.56], [-6.64, 8.99, 33.0], [-6.05, 10.8, 30.02], [-7.87, 10.27, 28.44], [-6.02, 10.77, 26.89], [-9.79, 9.77, 36.14], [-11.11, 11.09, 34.56], [-9.79, 9.78, 33.0], [-9.19, 11.59, 30.01], [-11.02, 11.05, 28.46], [-9.21, 11.57, 26.86], [-9.01, 6.62, 36.14], [-10.33, 7.95, 34.56], [-9.0, 6.63, 33.0], [-8.41, 8.44, 29.99], [-10.24, 7.9, 28.44], [-8.4, 8.43, 26.87], [-3.49, 8.2, 36.14], [-4.81, 9.52, 34.56], [-3.49, 8.2, 33.0], [-7.62, 5.3, 30.04], [-4.71, 9.46, 28.49], [-7.61, 5.27, 26.89], [-5.86, 5.84, 36.14], [-7.18, 7.16, 34.56], [-5.85, 5.84, 33.0], [-5.28, 7.65, 30.04], [-7.08, 7.1, 28.45], [-5.24, 7.64, 26.89], [-0.35, 7.41, 36.14], [-1.67, 8.73, 34.56], [-0.34, 7.41, 33.0], [-4.46, 4.49, 30.03], [-1.59, 8.68, 28.49], [-4.47, 4.49, 26.91], [0.44, 4.26, 36.14], [-0.88, 5.58, 34.56], [0.44, 4.26, 33.0], [1.06, 6.07, 30.06], [-0.79, 5.53, 28.53], [1.02, 6.06, 26.91], [-2.71, 5.05, 36.14], [-4.03, 6.37, 34.56], [-2.7, 5.05, 33.0], [-2.12, 6.86, 30.09], [-3.93, 6.33, 28.49], [-2.1, 6.84, 26.97], [-1.92, 1.9, 36.14], [-3.24, 3.22, 34.56], [-1.92, 1.9, 33.0], [-1.33, 3.69, 30.06], [-3.14, 3.16, 28.47], [-1.32, 3.73, 26.91]], "largest_force_eV_per_A": 0.046}, "notes_on_the_results": {"warnings": ["The Fermi level has reached r²SCAN's own valence band, whose carriers hold it back, so the barriers are less sure. The edges are read just behind the relaxed atoms."]}, "run_times": ["structure search with the learned potential PET-MAD and D3 (132 atoms): 99 s on 16 vCPUs (Intel Xeon).", "r²SCAN+rVV10 potentials and edges of a bulk crystal in our DFT code (2 atoms): 7 s on 16 vCPUs (AMD EPYC).", "HSE06 band edges of a bulk crystal in our DFT code (2 atoms): 7 s on 16 vCPUs (AMD EPYC).", "r²SCAN+rVV10 relaxation of a slab in our DFT code, 3 runs (60 to 132 atoms): 44 to 723 s each on 16 vCPUs (AMD EPYC, Intel Xeon).", "r²SCAN+rVV10 single point of a slab in our DFT code, 3 runs (60 to 132 atoms): 52 to 737 s each on 16 vCPUs (AMD EPYC, Intel Xeon)."]}